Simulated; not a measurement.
{"material": "Im-3m W(100) on P2/c InNbO₄(010)", "family": "metals on semiconductors and insulators", "design": {"substrate": "InNbO4", "film": "W", "fit": 1}, "method": "One abrupt interface between two stoichiometric slabs in vacuum, at 0 K, with the film strained to the substrate. Indices are on the axes of each space group's standard setting. Each crystal was relaxed beforehand in r²SCAN+rVV10 in VASP. The learned potential PET-MAD ranked its faces and endings, and with D3 chose the arrangement, and but for magnetic metals and some other magnets set the film's thinning and inner displacements and each slab's far face, which DFT holds as they are. r²SCAN+rVV10 in our DFT code (PAW, 480 eV, dipole correction) relaxed up to 6 Å on each side of the interface, and the same atoms of each slab alone, for up to three pairs of endings. The values are those of the pair with the highest work of separation less the cost of its two cuts, which is the potential's less what the bare slabs gain in DFT. Band edges are those of the unstrained bulk crystals in HSE06, plus any spin–orbit shift from r²SCAN in VASP, lined up by the atoms' potentials in each slab's middle, and followed to the interface along any field there.", "check_against_measurements": {"summary": "The barriers were compared with published measurements on 249 pairs, whatever face was measured and with a pair's two barriers related by its measured gap, and were 0.45 eV off for electrons and 0.53 for holes (root mean square), with the largest misses on wide gaps. Their differences between two substrates under one metal beat predicting none, though for electrons only narrowly without the gaps of over 5 eV, but those between two metals on one substrate didn't: they were 0.44 eV off against 0.38, though 70% of those measured at 0.2 eV or more had the right sign. The works were compared with those of 62 pairs, mostly from liquid drops on ceramics or glass and then raised by 28% (the median by which the solid metals' calculated surface energies exceed their liquids' measured surface tensions), and were 0.76 J/m² too high on average, most of all on nitrides, SiC and diamond, and their differences were worse than predicting none (1.04 against 0.54 J/m²). The dipole is unchecked. Where two metals' barriers were calculated to differ by 0.65 eV or more, the measured difference was typically a third of that, so a ranking of metals is the calculation's, and may not hold in real contacts. The 25 electron barriers that were calculated at 0.6 eV or less, with 1.5 eV or more for holes, were 0.5 eV too low on average. About a fifth of the library was added after this comparison: most of its magnets, ordered alloys and semimetals, every crystal of over 24 atoms, and those with Pr, Nd or a noble gas. Eleven electron barriers with those metals, seven of them Cr's, were then 0.77 eV off, or 0.43 without Cr on BN, which was 2.2 eV too low. Three more were stopped unfinished.", "properties": {"electron barrier": {"bar": "missed, with an error in a change of substrate of 0.63 eV, against a bar of 0.40 and 1.31 for predicting no change", "least_change_taken_as_resolved": "0.65 eV"}, "hole barrier": {"bar": "missed, with an error in a change of substrate of 0.80 eV, against a bar of 0.40 and 1.71 for predicting no change", "least_change_taken_as_resolved": "0.8 eV"}}, "failed": {"a barrier's change between two metals on one substrate": "an error of 0.44 eV, against a bar of 0.40 and 0.38 for predicting no change", "work of separation": "an error in a change of 1.04 J/m², against a bar of 0.45 and 0.54 for predicting no change"}}, "known_limit": "Against measurements of liquid metals on crystals with a gap, this method's works of separation did worse than predicting no change. They are those of ideal, clean faces, and can be many times the measured ones, above all on diamond, SiC and nitrides.", "warnings": ["Nothing tests how far the two crystals would react in time, or whether this interface could be grown. Other faces, endings or oxygen contents can give very different values."], "caution": "Some of these results are doubtful; see the notes after them.", "substrate": {"formula": "InNbO4", "space_group": "P2/c", "lattice_lengths_A": [4.849, 5.783, 5.146], "face": "(010)", "cells_in_the_ending": 1, "outer_planes_before_relaxing": "O₂, In at 0.4 Å, Nb at 1.2 Å, O₂ at 1.6 Å", "on_the_relaxed_bare_face": "each element's outermost atom lies at a depth of 0.0 Å for O, 0.6 Å for In and 1.1 Å for Nb", "hse06_gap_eV": 4.87, "r2scan_rvv10_gap_without_spin_orbit_coupling_eV": 3.82, "spin_orbit_coupling_included": true, "bare_ionisation_energy_eV": 8.0, "bare_electron_affinity_eV": 3.13}, "film": {"formula": "W", "space_group": "Im-3m", "lattice_lengths_A": [3.159, 3.159, 3.159], "face": "(100)", "cells_in_the_ending": 1, "outer_planes_before_relaxing": "W, W at 1.6 Å", "note": "The lattice lengths are the unstrained crystal's, and the bare levels the strained film's.", "bare_work_function_eV": 4.33}, "fit": "5 cells of W(100) on 2 of InNbO₄(010), with [012] along [101], in 49.9 Å² and 136 atoms; the film is strained by +3.2% and −3.0% in the plane and +0.2% along its normal", "values": {"electron_barrier_eV": 0.58, "hole_barrier_eV": 4.29, "work_of_separation_J_per_m2": 2.94, "shortest_distance_across_A": 2.05, "interface_dipole_eV": 0.61}, "standard_errors": {}, "definitions": {"electron_barrier_eV": "The substrate's conduction edge less the Fermi level.", "hole_barrier_eV": "The Fermi level less the substrate's valence edge.", "work_of_separation_J_per_m2": "The energy to part the interface into two relaxed slabs, with the film still strained.", "shortest_distance_across_A": "The shortest distance between an atom of the substrate and one of the film.", "interface_dipole_eV": "How far joining raises the film's levels against the substrate's, from where a common vacuum level puts them."}, "search": ["the learned potential PET-MAD, with D3's dispersion, relaxed 32 placings, and has a work of separation of 2.90 J/m² for this one", "InNbO₄ ends, before relaxing and in one cell of its face, in O₂, In at 0.4 Å, Nb at 1.2 Å, O₂ at 1.6 Å"], "other_endings": [], "bonding": "shortest distance across 2.05 Å (W–O, the film's atom first); contacts within 1.17 times their covalent radii and 0.7 Å of both atoms' shortest: W–O 12.0 per nm² at 2.05–2.38 Å, W–In 4.0 per nm² at 2.74–2.95 Å", "structure": {"cell_A": [[-4.757, 5.145, 0.0], [-4.941, -5.145, 0.0], [0.0, 0.0, 48.0]], "symbols": "O O In Nb O O O O Nb In O O O O In Nb O O O O Nb In O O O O In Nb O O O O Nb In O O O O In Nb O O O O Nb In O O O O In Nb O O O O Nb In O O O O In Nb O O O O Nb In O O O O In Nb O O O O Nb In O O O O In Nb O O O O Nb In O O W W W W W W W W W W W W W W W W W W W W W W W W W W W W W W W W W W W W W W W W", "substrate_atoms": 96, "positions_from_the_learned_potential_A": [[-3.55, 2.28, 6.75], [-1.26, 0.3, 6.75], [-4.88, -1.28, 7.33], [-2.41, 1.29, 7.84], [-8.34, -0.25, 8.4], [-6.26, -2.32, 8.4], [-1.36, 0.29, 9.54], [-3.44, 2.29, 9.54], [-7.3, -1.28, 10.03], [-4.92, -3.86, 10.78], [-6.05, -2.07, 11.19], [-8.54, -0.5, 11.19], [-3.64, 2.07, 12.53], [-1.16, 0.51, 12.53], [-4.87, -1.29, 12.9], [-2.4, 1.29, 13.71], [-8.32, -0.31, 14.15], [-6.27, -2.26, 14.15], [-1.37, 0.31, 15.33], [-3.43, 2.26, 15.33], [-7.3, -1.29, 15.77], [-4.92, -3.86, 16.58], [-6.05, -2.07, 16.95], [-8.54, -0.51, 16.95], [-3.64, 2.07, 18.31], [-1.16, 0.51, 18.31], [-4.87, -1.29, 18.68], [-2.4, 1.29, 19.49], [-8.32, -0.31, 19.94], [-6.27, -2.26, 19.94], [-1.37, 0.31, 21.11], [-3.43, 2.26, 21.11], [-7.3, -1.29, 21.56], [-4.92, -3.86, 22.36], [-6.05, -2.07, 22.73], [-8.54, -0.51, 22.73], [-3.64, 2.05, 24.1], [-1.17, 0.49, 24.12], [-4.86, -1.28, 24.45], [-2.41, 1.28, 25.27], [-8.4, -0.29, 25.73], [-6.26, -2.26, 25.74], [-1.35, 0.31, 26.91], [-3.44, 2.25, 26.86], [-7.41, -1.26, 27.23], [-4.97, -3.67, 28.13], [-6.06, -1.78, 28.52], [-8.4, -0.69, 28.77], [-3.64, -2.86, 6.75], [-6.11, 0.3, 6.75], [-4.78, 3.87, 7.33], [-7.26, 1.29, 7.84], [-3.49, -0.25, 8.4], [-6.17, 2.83, 8.4], [-6.21, 0.29, 9.54], [-3.53, -2.86, 9.54], [-2.45, -1.28, 10.03], [-4.83, 1.29, 10.78], [-5.96, 3.07, 11.19], [-3.69, -0.5, 11.19], [-3.74, -3.08, 12.53], [-6.01, 0.51, 12.53], [-4.78, 3.86, 12.9], [-7.25, 1.29, 13.71], [-3.48, -0.31, 14.15], [-6.18, 2.89, 14.15], [-6.22, 0.31, 15.33], [-3.52, -2.89, 15.33], [-2.45, -1.29, 15.77], [-4.83, 1.29, 16.58], [-5.96, 3.08, 16.95], [-3.69, -0.51, 16.95], [-3.74, -3.08, 18.31], [-6.01, 0.51, 18.31], [-4.78, 3.86, 18.68], [-7.25, 1.29, 19.49], [-3.48, -0.31, 19.94], [-6.18, 2.89, 19.94], [-6.22, 0.31, 21.11], [-3.52, -2.89, 21.11], [-2.45, -1.29, 21.56], [-4.83, 1.29, 22.36], [-5.96, 3.08, 22.73], [-3.69, -0.51, 22.73], [-3.75, -3.07, 24.08], [-6.02, 0.5, 24.1], [-4.76, 3.86, 24.36], [-7.26, 1.3, 25.24], [-3.54, -0.28, 25.85], [-6.12, 2.89, 25.67], [-6.27, 0.33, 26.83], [-3.52, -2.84, 26.81], [-2.26, -1.38, 27.26], [-4.68, 0.95, 28.02], [-5.99, 2.86, 28.54], [-3.34, -0.84, 28.85], [-4.84, -0.14, 41.25], [-5.78, 1.92, 39.86], [-4.85, -0.14, 38.21], [-5.79, 1.92, 36.66], [-4.86, -0.14, 35.06], [-5.78, 1.92, 33.53], [-4.89, -0.15, 31.89], [-6.83, -1.23, 30.36], [-3.82, 2.95, 41.25], [-4.76, 5.01, 39.86], [-3.83, 2.95, 38.21], [-4.76, 5.01, 36.66], [-3.82, 2.95, 35.06], [-4.75, 5.01, 33.51], [-3.82, 2.9, 31.89], [-5.76, 2.03, 30.4], [-1.95, -1.17, 41.25], [-2.89, 0.89, 39.86], [-1.96, -1.17, 38.21], [-2.89, 0.89, 36.66], [-1.96, -1.17, 35.06], [-2.89, 0.89, 33.51], [-1.93, -1.16, 31.93], [-3.89, -2.1, 30.43], [-5.87, -3.23, 41.25], [-6.81, -1.17, 39.86], [-5.88, -3.22, 38.21], [-6.81, -1.17, 36.66], [-5.88, -3.23, 35.06], [-6.82, -1.17, 33.51], [-5.9, -3.23, 31.86], [-2.93, 0.71, 30.4], [-7.74, 0.89, 41.25], [-3.92, -2.19, 39.86], [-7.74, 0.89, 38.21], [-3.92, -2.2, 36.66], [-7.74, 0.89, 35.06], [-3.93, -2.2, 33.51], [-7.72, 0.93, 31.87], [-9.56, -0.1, 30.42]], "relaxed_positions_A": [[-3.55, 2.28, 6.75], [-1.26, 0.3, 6.75], [-4.88, -1.28, 7.33], [-2.41, 1.29, 7.84], [-8.34, -0.25, 8.4], [-6.26, -2.32, 8.4], [-1.36, 0.29, 9.54], [-3.44, 2.29, 9.54], [-7.3, -1.28, 10.03], [-4.92, -3.86, 10.78], [-6.05, -2.07, 11.19], [-8.54, -0.5, 11.19], [-3.64, 2.07, 12.53], [-1.16, 0.51, 12.53], [-4.87, -1.29, 12.9], [-2.4, 1.29, 13.71], [-8.32, -0.31, 14.15], [-6.27, -2.26, 14.15], [-1.37, 0.31, 15.33], [-3.43, 2.26, 15.33], [-7.3, -1.29, 15.77], [-4.92, -3.86, 16.58], [-6.05, -2.07, 16.95], [-8.54, -0.51, 16.95], [-3.64, 2.07, 18.31], [-1.16, 0.51, 18.31], [-4.87, -1.29, 18.68], [-2.4, 1.29, 19.49], [-8.32, -0.31, 19.94], [-6.27, -2.26, 19.94], [-1.37, 0.31, 21.11], [-3.43, 2.26, 21.11], [-7.3, -1.29, 21.56], [-4.92, -3.86, 22.36], [-6.05, -2.07, 22.73], [-8.54, -0.51, 22.73], [-3.64, 2.05, 24.08], [-1.17, 0.49, 24.07], [-4.86, -1.28, 24.5], [-2.4, 1.27, 25.27], [-8.4, -0.3, 25.73], [-6.25, -2.28, 25.75], [-1.35, 0.3, 26.84], [-3.44, 2.26, 26.86], [-7.42, -1.26, 27.26], [-5.02, -3.67, 28.15], [-6.07, -1.78, 28.55], [-8.4, -0.65, 28.76], [-3.64, -2.86, 6.75], [-6.11, 0.3, 6.75], [-4.78, 3.87, 7.33], [-7.26, 1.29, 7.84], [-3.49, -0.25, 8.4], [-6.17, 2.83, 8.4], [-6.21, 0.29, 9.54], [-3.53, -2.86, 9.54], [-2.45, -1.28, 10.03], [-4.83, 1.29, 10.78], [-5.96, 3.07, 11.19], [-3.69, -0.5, 11.19], [-3.74, -3.08, 12.53], [-6.01, 0.51, 12.53], [-4.78, 3.86, 12.9], [-7.25, 1.29, 13.71], [-3.48, -0.31, 14.15], [-6.18, 2.89, 14.15], [-6.22, 0.31, 15.33], [-3.52, -2.89, 15.33], [-2.45, -1.29, 15.77], [-4.83, 1.29, 16.58], [-5.96, 3.08, 16.95], [-3.69, -0.51, 16.95], [-3.74, -3.08, 18.31], [-6.01, 0.51, 18.31], [-4.78, 3.86, 18.68], [-7.25, 1.29, 19.49], [-3.48, -0.31, 19.94], [-6.18, 2.89, 19.94], [-6.22, 0.31, 21.11], [-3.52, -2.89, 21.11], [-2.45, -1.29, 21.56], [-4.83, 1.29, 22.36], [-5.96, 3.08, 22.73], [-3.69, -0.51, 22.73], [-3.74, -3.07, 24.08], [-6.02, 0.49, 24.08], [-4.77, 3.86, 24.41], [-7.26, 1.29, 25.26], [-3.54, -0.27, 25.84], [-6.12, 2.86, 25.67], [-6.26, 0.32, 26.83], [-3.51, -2.87, 26.83], [-2.26, -1.39, 27.3], [-4.66, 0.95, 28.07], [-5.93, 2.91, 28.55], [-3.39, -0.93, 28.81], [-4.83, -0.12, 41.27], [-5.77, 1.94, 39.87], [-4.84, -0.12, 38.22], [-5.77, 1.94, 36.67], [-4.85, -0.12, 35.08], [-5.77, 1.94, 33.53], [-4.88, -0.14, 31.9], [-6.84, -1.2, 30.36], [-3.81, 2.96, 41.27], [-4.75, 5.03, 39.87], [-3.82, 2.97, 38.22], [-4.75, 5.02, 36.67], [-3.81, 2.97, 35.07], [-4.73, 5.03, 33.52], [-3.82, 2.91, 31.91], [-5.76, 2.08, 30.41], [-1.94, -1.15, 41.27], [-2.88, 0.91, 39.87], [-1.95, -1.15, 38.22], [-2.88, 0.91, 36.67], [-1.95, -1.15, 35.08], [-2.88, 0.91, 33.52], [-1.92, -1.14, 31.94], [-3.89, -2.09, 30.44], [-5.86, -3.21, 41.27], [-6.8, -1.15, 39.87], [-5.87, -3.21, 38.22], [-6.8, -1.15, 36.67], [-5.87, -3.21, 35.07], [-6.81, -1.15, 33.52], [-5.88, -3.21, 31.88], [-2.88, 0.76, 30.41], [-7.72, 0.91, 41.27], [-3.91, -2.18, 39.87], [-7.73, 0.91, 38.22], [-3.91, -2.18, 36.67], [-7.73, 0.91, 35.08], [-3.92, -2.17, 33.52], [-7.72, 0.95, 31.91], [-9.58, -0.07, 30.41]], "largest_force_eV_per_A": 0.066}, "notes_on_the_results": {"warnings": ["The crystals have begun to react or mix, and the values include that. These atoms have lost at least half of their shortest bonds to their own crystal, and are bonded to the other: 1 O of InNbO₄ (from In to W)."]}, "run_times": ["structure search with the learned potential PET-MAD and D3 (136 atoms): 234 s on 16 vCPUs (AMD EPYC).", "r²SCAN+rVV10 potentials and edges of a bulk crystal in our DFT code (12 atoms): 7 s on 16 vCPUs (AMD EPYC).", "HSE06 band edges of a bulk crystal in our DFT code (12 atoms): 10 s on 16 vCPUs (AMD EPYC).", "r²SCAN+rVV10 relaxation of a slab in our DFT code, 3 runs (40 to 136 atoms): 42 to 162 s each on 16 vCPUs (AMD EPYC).", "r²SCAN+rVV10 single point of a slab in our DFT code (136 atoms): 186 s on 60 vCPUs (AMD EPYC).", "r²SCAN+rVV10 single point of a slab in our DFT code, 2 runs (40 to 96 atoms): 52 to 120 s each on 16 vCPUs (AMD EPYC)."]}